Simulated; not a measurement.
{"series": "Single impacts of Ne at 25 eV on amorphous Si₃N₄, along the normal, aimed at a point 0.1 Å from the highest atom of the first element in the host's formula", "what_changes": "the surface's ending or coverage, and with it the atoms at the aim", "about": "These values are gathered from the members' own records, and the series may have further members that aren't given here. A pair of members is compared in the methods that have both. The methods disagree on it if two put it in opposite orders, each by more than any stated margin, and it's otherwise too close to tell if one is within that margin. Signs are counted likewise. A percentage is null where the mean size is within the margin. Agreement between methods doesn't show that they're right.", "quantities": [{"quantity": "the share of its energy that the projectile takes away, in %", "methods_and_checks": ["Each value is from one trajectory of a neutral atom into a slab at rest, by Born–Oppenheimer dynamics in VASP in the functional that is named. It hasn't been checked against measurements. The periodic cells are small, which can change what leaves and the damage. Such cells were tested against much larger ones with Ar, on a learned potential. Where either cell lost an atom off its top, both lost as many in about 70%. The counts of broken bonds differed by 28% of their mean. Bonds are judged by distance."], "members": [{"member": "a rearranged form of amorphous Si₃N₄ with F and NH", "note": "In r²SCAN: The Ne is reflected, and keeps 0.81 eV (3.2% of its energy). Nothing else leaves within 251 fs. Once relaxed, atoms of the slab that have moved by over 1 Å: 2 F (the deepest began 0.7 Å beneath the host's top), of which 1 took a like atom's place. The furthest move is 2.96 Å. Bonds between its remaining atoms that are broken: 2 Si–F. New ones: 1 Si–F and 1 F–H (1.20 to 1.59 Å).", "r²SCAN": 3.2}, {"member": "a rearranged form of amorphous Si₃N₄ with NH₂ and NH", "note": "In r²SCAN: The Ne is reflected, and keeps 4.08 eV (16.3% of its energy). Knocked off the top: H. Once relaxed, atoms of the slab that have moved by over 1 Å: 2 N and 3 H (the deepest began 0.5 Å beneath the host's top). The furthest move is 3.75 Å. Bonds between its remaining atoms that are broken: 2 Si–N. New ones: 1 N–N and 1 Si–N (1.43 to 1.72 Å). Its own record lists a doubt.", "r²SCAN": 16.3, "PBEsol": 15.8, "RPBE": 10.4}]}, {"quantity": "the projectile's greatest depth beneath the top layer of Si atoms, in Å", "methods_and_checks": ["Each value is from one trajectory of a neutral atom into a slab at rest, by Born–Oppenheimer dynamics in VASP in the functional that is named. It hasn't been checked against measurements. That layer's height is the one above which the slab at rest has about one such atom per 30 Å²."], "members": [{"member": "a rearranged form of amorphous Si₃N₄ with F and NH", "note": "Its highest Si, which is bonded to 3 N and 1 F, lies 0.5 Å above that layer, and its highest atom of any kind 2.0 Å.", "r²SCAN": -2.02}, {"member": "a rearranged form of amorphous Si₃N₄ with NH₂ and NH", "note": "Its highest Si, which is bonded to 4 N, lies 1.3 Å above that layer, and its highest atom of any kind 3.6 Å. Its own record lists a doubt.", "r²SCAN": -2.82, "PBEsol": -2.76, "RPBE": -2.93}]}, {"quantity": "the greatest kinetic energy of any of the slab's atoms, in eV", "methods_and_checks": ["Each value is from one trajectory of a neutral atom into a slab at rest, by Born–Oppenheimer dynamics in VASP in the functional that is named. It hasn't been checked against measurements."], "members": [{"member": "a rearranged form of amorphous Si₃N₄ with F and NH", "r²SCAN": 13.29}, {"member": "a rearranged form of amorphous Si₃N₄ with NH₂ and NH", "note": "Its own record lists a doubt.", "r²SCAN": 11.12, "PBEsol": 11.16, "RPBE": 10.29}]}, {"quantity": "the potential energy at the step with the greatest force on the projectile, in eV", "methods_and_checks": ["Single points in VASP on structures from one r²SCAN trajectory for each member, counted from the slab at rest and the projectile far away. All the methods share those structures, and what an impact leaves is partly chance, so their agreement doesn't make a jump between members a trend. No such energy has been checked against a measurement."], "members": [{"member": "a rearranged form of amorphous Si₃N₄ with F and NH", "r²SCAN": 9.66, "r²SCAN+rVV10": 9.6, "PBEsol": 9.29, "RPBE": 9.96}, {"member": "a rearranged form of amorphous Si₃N₄ with NH₂ and NH", "note": "Its own record lists a doubt.", "r²SCAN": 8.71, "r²SCAN+rVV10": 8.64, "PBEsol": 8.16, "RPBE": 8.84}], "agreement": {"margin": 0.2, "all methods": {"on_each_member's_sign": {"agree": 2, "disagree": 0}, "on_each_pair's_order": {"agree": 1, "disagree": 0}}, "r²SCAN+rVV10 against r²SCAN": {"on_each_member's_sign": {"agree": 2, "disagree": 0}, "on_each_pair's_order": {"agree": 1, "disagree": 0}, "mean_difference": -0.065, "mean_absolute_difference_as_percent_of_the_mean_size": 0.7, "mean_absolute_difference_in_changes_between_members_as_percent_of_their_mean_size": 1.1}, "PBEsol against r²SCAN": {"on_each_member's_sign": {"agree": 2, "disagree": 0}, "on_each_pair's_order": {"agree": 1, "disagree": 0}, "mean_difference": -0.46, "mean_absolute_difference_as_percent_of_the_mean_size": 5.0, "mean_absolute_difference_in_changes_between_members_as_percent_of_their_mean_size": 18.9}, "RPBE against r²SCAN": {"on_each_member's_sign": {"agree": 2, "disagree": 0}, "on_each_pair's_order": {"agree": 1, "disagree": 0}, "mean_difference": 0.215, "mean_absolute_difference_as_percent_of_the_mean_size": 2.3, "mean_absolute_difference_in_changes_between_members_as_percent_of_their_mean_size": 17.9}}}, {"quantity": "the lasting energy of the relaxed slab and of all that left it, in eV", "methods_and_checks": ["Single points in VASP on structures from one r²SCAN trajectory for each member, counted from the slab at rest and the projectile far away. All the methods share those structures, and what an impact leaves is partly chance, so their agreement doesn't make a jump between members a trend. No such energy has been checked against a measurement. The periodic cells are small, which can change what leaves and the damage. Such cells were tested against much larger ones with Ar, on a learned potential. Where either cell lost an atom off its top, both lost as many in about 70%. The counts of broken bonds differed by 28% of their mean. Bonds are judged by distance."], "members": [{"member": "a rearranged form of amorphous Si₃N₄ with F and NH", "r²SCAN": 4.18, "r²SCAN+rVV10": 4.13, "PBEsol": 3.75, "RPBE": 4.0}, {"member": "a rearranged form of amorphous Si₃N₄ with NH₂ and NH", "note": "Its own record lists a doubt.", "r²SCAN": 6.46, "r²SCAN+rVV10": 6.45, "PBEsol": 6.29, "RPBE": 6.22}], "agreement": {"margin": 0.3, "all methods": {"on_each_member's_sign": {"agree": 2, "disagree": 0}, "on_each_pair's_order": {"agree": 1, "disagree": 0}}, "r²SCAN+rVV10 against r²SCAN": {"on_each_member's_sign": {"agree": 2, "disagree": 0}, "on_each_pair's_order": {"agree": 1, "disagree": 0}, "mean_difference": -0.03, "mean_absolute_difference_as_percent_of_the_mean_size": 0.6, "mean_absolute_difference_in_changes_between_members_as_percent_of_their_mean_size": 1.8}, "PBEsol against r²SCAN": {"on_each_member's_sign": {"agree": 2, "disagree": 0}, "on_each_pair's_order": {"agree": 1, "disagree": 0}, "mean_difference": -0.3, "mean_absolute_difference_as_percent_of_the_mean_size": 5.6, "mean_absolute_difference_in_changes_between_members_as_percent_of_their_mean_size": 11.4}, "RPBE against r²SCAN": {"on_each_member's_sign": {"agree": 2, "disagree": 0}, "on_each_pair's_order": {"agree": 1, "disagree": 0}, "mean_difference": -0.21, "mean_absolute_difference_as_percent_of_the_mean_size": 3.9, "mean_absolute_difference_in_changes_between_members_as_percent_of_their_mean_size": 2.6}}}]}